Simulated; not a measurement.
{"formula": "Ba4SrB3N6", "space_group": "Im-3m", "property": "orbital make-up of the electronic states", "method": {"name": "r²SCAN, with Löwdin's projections of the states", "program": "our DFT code", "known_error": "In our tests on 61 crystals, our DFT code and VASP agreed within 0.05 eV on a centre and 1 point on a share nine times in ten, but another choice of orbitals often changes a share by 10 to 60% of itself, and typically moves a centre by 0.1 eV, or by 0.3 for an early metal's d and 0.7 for a metal's p."}, "notes": ["Our DFT code projects the states on free atoms' orbitals, made orthogonal by Löwdin's method, and our own script averages over energy, so counts and shares are approximate.", "A shell's centre is the mean energy of the middle 80% of its filled states, over all its element's atoms, and its marks are the means around their 10% and 90% points. Its count includes its share of the bonds, so a formally empty shell has one too.", "What a shell has below the lowest energy that is counted, as in the 2s bands of N, O and F, is left out, so its count can be short.", "Energies are from the Fermi level, and states are counted down to −12 eV, or −17 for Ba 5p. A shell may have gaps between its marks, so its centre is a mean and needn't be a level. Weight in a distant band can pull a mark far out, and the centre too.", "Densities of states are of both spins, and are converged to about 5%, except beside narrow peaks and in dips. Those at the Fermi level are averaged over about 0.1 eV, so beside a steep edge they take in its tail.", "The rest of the states lies in shells that aren't named, such as most elements' outer s, or in no orbital, as between the atoms. Most metals' empty p shells aren't projected on, so their neighbours' counts and shares take in part of that weight.", "The empty d shells of Ba and Sr are projected on for the shares, and not for the counts.", "The d shells of Ba and Sr are wide enough to take in part of the neighbours' states, so their weight at the Fermi level can be too high.", "These states are calculated without spin–orbit coupling, which would split Ba 5p."], "values": {"filled_shells": {"Ba 5p": {"electrons_per_atom": 5.7, "centre_eV": -14.86, "lower_mark_eV": -15.2, "upper_mark_eV": -14.3}, "B 2p": {"electrons_per_atom": 1.5, "centre_eV": -5.87, "lower_mark_eV": -6.3, "upper_mark_eV": -5.3}, "N 2p": {"electrons_per_atom": 4.4, "centre_eV": -5.23, "lower_mark_eV": -7.1, "upper_mark_eV": -3.5}}, "states_at_the_fermi_level_per_eV_per_atom": 0.67, "mean_states_per_eV_per_atom_in_ranges_from_the_fermi_level": {"−1.5 to 0 eV": 0.05, "−0.3 to 0 eV": 0.25, "0 to 0.3 eV": 0.78, "0 to 1.5 eV": 0.56}, "shares_at_the_fermi_level_percent": {"Ba 5d": 67, "Sr 4d": 11, "B 2p": 10, "N 2p": 5, "the rest": 6}, "states_at_the_fermi_level_per_eV_per_atom_of_its_element": {"Ba 5d": 1.56, "Sr 4d": 1.06, "B 2p": 0.32, "N 2p": 0.084}}, "structure": {"cell": {"a": 8.004}, "sites": [["Ba", "8c", 0.25, 0.25, 0.25], ["Sr", "2a", 0, 0, 0], ["B", "6b", 0, 0.5, 0.5], ["N", "12e", 0.3307, 0, 0]], "relaxed_in": "r²SCAN", "starting_structure": "a guess, made by putting other elements into another crystal's structure, and relaxing or resizing it with learned potentials"}, "ground_state": {"method": "r²SCAN", "program": "our DFT code", "energy_above_hull_meV_per_atom": 47, "magnetic_order": "none"}, "notes_on_the_results": {"notes": ["Within 1.5 eV of the Fermi level the density of states, per eV and atom and averaged over about 0.1 eV, is highest (0.81) at +0.30 eV. It stays above half of that from −0.08 to +0.97 eV. Unaveraged, it is under 0.002, as in a gap or a very light band, from about −3.13 to −0.33 eV.", "The remaining notes are on the crystal's structure and ground state.", "The ground state's Fermi level lies about 0.3 eV above a gap of about 2.8 eV, with 1 electron between them for every 14 atoms."]}, "run_times": {"this_property": ["Our DFT code, r²SCAN single point with density of states, 2 runs (14 atoms, 7×7×7 k-mesh, 12×12×12 k-mesh for the density of states): 10 to 14 s each on 16 vCPUs (AMD EPYC).", "Of these, the runs added for the analysis of the shells (methods run: r²SCAN) used 2.7 vCPU-minutes.", "Of these, the runs added for the analysis of the Fermi level (methods run: r²SCAN) used 3.7 vCPU-minutes.", "A calculation may also rest on runs that weren't added for it."]}}